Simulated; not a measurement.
{"series": "Wet etching by OH⁻, with 3 further water molecules: Si–Cl, with OH or OSiH₃ on the centre", "what_changes": "the number of OSiH₃ groups on the centre", "about": "These values are gathered from the members' own records, and the series may have further members that aren't given here. A pair of members is compared in the methods that have both. The methods disagree on it if two put it in opposite orders, each by more than any stated margin, and it's otherwise too close to tell if one is within that margin. Signs are counted likewise. A percentage is null where the mean size is within the margin. Agreement between methods doesn't show that they're right.", "quantities": [{"quantity": "the free-energy barrier at 25 °C, in kJ/mol, as the largest rise from the separate reactants, their complex or an intermediate", "methods_and_checks": ["Each cluster is a free molecule, whose name gives the bond that breaks after a dash, or as atoms 1 and 2 of its SMILES, and one step's rate isn't a film's etch rate. The functionals' values are def2-TZVPD single points by PySCF 2.15.1, in SMD water unless another continuum is named, on B3LYP-D4's structures, which a learned potential proposed, and with B3LYP-D4's vibrations. Any CCSD(T) is Psi4 1.11's DLPNO, with MP2's correction to the basis limit and ωB97M-V's solvation. The separate reactants are the cluster alone, and the etchant with its waters, each at 1 mol/L but for water, which is pure. Every method's barrier is along the path whose top is the lowest found by ωB97M-V, though it may start from a minimum beside that path, and every method's highest free energy is on that same path, which needn't be the lowest by the other methods. These calculations missed their check against measurements. ωB97M-V's barriers are 13 kJ/mol (17%) off on average for molecules in water, and order 49 of 53 clearly different pairs rightly, but its differences are about as far off as the measured ones are large. Against films' etch rates it's 27 kJ/mol (30%) off for Si, Ge and their compounds, and 44 (54%) too low for metals' oxides. It orders only 24 of 35 clear pairs of films rightly, and wrongly makes nitride faster than silica in dilute HF, and Ge slower than Si in H₂O₂.", "Water's own path also runs in such a bath, so a barrier above water's doesn't mean that this etchant slows the step."], "members": [{"member": "Si(OH)₃–Cl", "note": "Direct.", "ωB97M-V": 36.3, "PBE0-D3(BJ)": 45.8, "r²SCAN-D4": 42.6, "LC-ωPBE-D3(BJ)": 39.3, "CCSD(T)": 40.9, "ωB97M-V in C-PCM": 39.5}, {"member": "Si(OSiH₃)(OH)₂–Cl", "note": "Direct.", "ωB97M-V": 45.3, "PBE0-D3(BJ)": 53.1, "r²SCAN-D4": 49.5, "LC-ωPBE-D3(BJ)": 49.9, "CCSD(T)": 51.9, "ωB97M-V in C-PCM": 44.6}, {"member": "Si(OSiH₃)₂(OH)–Cl", "note": "Direct.", "ωB97M-V": 46.0, "PBE0-D3(BJ)": 53.6, "r²SCAN-D4": 47.6, "LC-ωPBE-D3(BJ)": 53.0, "ωB97M-V in C-PCM": 42.7}, {"member": "Si(OSiH₃)₃–Cl", "note": "Direct.", "ωB97M-V": 44.4, "PBE0-D3(BJ)": 55.3, "r²SCAN-D4": 45.1, "LC-ωPBE-D3(BJ)": 52.7, "ωB97M-V in C-PCM": 46.4}], "agreement": {"margin": 4.0, "all methods": {"on_each_member's_sign": {"agree": 4, "disagree": 0}, "on_each_pair's_order": {"agree": 1, "disagree": 0, "too_close_to_tell": 5}}, "PBE0-D3(BJ) against ωB97M-V": {"on_each_member's_sign": {"agree": 4, "disagree": 0}, "on_each_pair's_order": {"agree": 3, "disagree": 0, "too_close_to_tell": 3}, "mean_difference": 8.95, "mean_absolute_difference_as_percent_of_the_mean_size": 20.8, "mean_absolute_difference_in_changes_between_members_as_percent_of_their_mean_size": 38.7}, "r²SCAN-D4 against ωB97M-V": {"on_each_member's_sign": {"agree": 4, "disagree": 0}, "on_each_pair's_order": {"agree": 2, "disagree": 0, "too_close_to_tell": 4}, "mean_difference": 3.2, "mean_absolute_difference_as_percent_of_the_mean_size": 7.4, "mean_absolute_difference_in_changes_between_members_as_percent_of_their_mean_size": 64.7}, "LC-ωPBE-D3(BJ) against ωB97M-V": {"on_each_member's_sign": {"agree": 4, "disagree": 0}, "on_each_pair's_order": {"agree": 3, "disagree": 0, "too_close_to_tell": 3}, "mean_difference": 5.73, "mean_absolute_difference_as_percent_of_the_mean_size": 13.3, "mean_absolute_difference_in_changes_between_members_as_percent_of_their_mean_size": 61.0}, "ωB97M-V in C-PCM against ωB97M-V": {"on_each_member's_sign": {"agree": 4, "disagree": 0}, "on_each_pair's_order": {"agree": 2, "disagree": 0, "too_close_to_tell": 4}, "mean_difference": 0.3, "mean_absolute_difference_as_percent_of_the_mean_size": 5.3, "mean_absolute_difference_in_changes_between_members_as_percent_of_their_mean_size": 74.0}, "CCSD(T) against ωB97M-V": {"on_each_member's_sign": {"agree": 2, "disagree": 0}, "on_each_pair's_order": {"agree": 1, "disagree": 0}, "mean_difference": 5.6, "mean_absolute_difference_as_percent_of_the_mean_size": 13.7, "mean_absolute_difference_in_changes_between_members_as_percent_of_their_mean_size": 22.2}}}, {"quantity": "the path's highest free energy above the separate reactants at 25 °C, in kJ/mol", "methods_and_checks": ["Each cluster is a free molecule, whose name gives the bond that breaks after a dash, or as atoms 1 and 2 of its SMILES, and one step's rate isn't a film's etch rate. The functionals' values are def2-TZVPD single points by PySCF 2.15.1, in SMD water unless another continuum is named, on B3LYP-D4's structures, which a learned potential proposed, and with B3LYP-D4's vibrations. Any CCSD(T) is Psi4 1.11's DLPNO, with MP2's correction to the basis limit and ωB97M-V's solvation. The separate reactants are the cluster alone, and the etchant with its waters, each at 1 mol/L but for water, which is pure. Every method's barrier is along the path whose top is the lowest found by ωB97M-V, though it may start from a minimum beside that path, and every method's highest free energy is on that same path, which needn't be the lowest by the other methods. These calculations missed their check against measurements. ωB97M-V's barriers are 13 kJ/mol (17%) off on average for molecules in water, and order 49 of 53 clearly different pairs rightly, but its differences are about as far off as the measured ones are large. Against films' etch rates it's 27 kJ/mol (30%) off for Si, Ge and their compounds, and 44 (54%) too low for metals' oxides. It orders only 24 of 35 clear pairs of films rightly, and wrongly makes nitride faster than silica in dilute HF, and Ge slower than Si in H₂O₂.", "Water's own path also runs in such a bath, so a barrier above water's doesn't mean that this etchant slows the step."], "members": [{"member": "Si(OH)₃–Cl", "ωB97M-V": 7.3, "PBE0-D3(BJ)": 14.2, "r²SCAN-D4": 8.6, "LC-ωPBE-D3(BJ)": 16.3, "CCSD(T)": 10.8, "ωB97M-V in C-PCM": 2.0}, {"member": "Si(OSiH₃)(OH)₂–Cl", "ωB97M-V": 14.9, "PBE0-D3(BJ)": 22.0, "r²SCAN-D4": 14.3, "LC-ωPBE-D3(BJ)": 26.4, "CCSD(T)": 22.4, "ωB97M-V in C-PCM": 7.6}, {"member": "Si(OSiH₃)₂(OH)–Cl", "ωB97M-V": 14.8, "PBE0-D3(BJ)": 23.0, "r²SCAN-D4": 15.2, "LC-ωPBE-D3(BJ)": 25.9, "ωB97M-V in C-PCM": 9.6}, {"member": "Si(OSiH₃)₃–Cl", "ωB97M-V": 44.4, "PBE0-D3(BJ)": 55.3, "r²SCAN-D4": 45.1, "LC-ωPBE-D3(BJ)": 52.7, "ωB97M-V in C-PCM": 46.4}], "agreement": {"margin": 4.0, "all methods": {"on_each_member's_sign": {"agree": 3, "disagree": 0, "too_close_to_tell": 1}, "on_each_pair's_order": {"agree": 5, "disagree": 0, "too_close_to_tell": 1}}, "PBE0-D3(BJ) against ωB97M-V": {"on_each_member's_sign": {"agree": 4, "disagree": 0}, "on_each_pair's_order": {"agree": 5, "disagree": 0, "too_close_to_tell": 1}, "mean_difference": 8.27, "mean_absolute_difference_as_percent_of_the_mean_size": 40.7, "mean_absolute_difference_in_changes_between_members_as_percent_of_their_mean_size": 11.8}, "r²SCAN-D4 against ωB97M-V": {"on_each_member's_sign": {"agree": 4, "disagree": 0}, "on_each_pair's_order": {"agree": 5, "disagree": 0, "too_close_to_tell": 1}, "mean_difference": 0.45, "mean_absolute_difference_as_percent_of_the_mean_size": 3.7, "mean_absolute_difference_in_changes_between_members_as_percent_of_their_mean_size": 5.4}, "LC-ωPBE-D3(BJ) against ωB97M-V": {"on_each_member's_sign": {"agree": 4, "disagree": 0}, "on_each_pair's_order": {"agree": 5, "disagree": 0, "too_close_to_tell": 1}, "mean_difference": 9.97, "mean_absolute_difference_as_percent_of_the_mean_size": 49.0, "mean_absolute_difference_in_changes_between_members_as_percent_of_their_mean_size": 10.5}, "ωB97M-V in C-PCM against ωB97M-V": {"on_each_member's_sign": {"agree": 3, "disagree": 0, "too_close_to_tell": 1}, "on_each_pair's_order": {"agree": 5, "disagree": 0, "too_close_to_tell": 1}, "mean_difference": -3.95, "mean_absolute_difference_as_percent_of_the_mean_size": 24.3, "mean_absolute_difference_in_changes_between_members_as_percent_of_their_mean_size": 25.1}, "CCSD(T) against ωB97M-V": {"on_each_member's_sign": {"agree": 2, "disagree": 0}, "on_each_pair's_order": {"agree": 1, "disagree": 0}, "mean_difference": 5.5, "mean_absolute_difference_as_percent_of_the_mean_size": 49.5, "mean_absolute_difference_in_changes_between_members_as_percent_of_their_mean_size": 52.6}}}]}